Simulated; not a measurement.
{"formula": "Fr2EuInI6", "space_group": "Fm-3m", "property": "magnetic ground state among collinear orders", "method": {"name": "r²SCAN+rVV10", "program": "dft", "known_error": "On compounds whose moments are Eu's in our tests, it told rightly whether a magnet has a net moment or is an antiferromagnet in 40 of 65, gave a net moment to 25 of the 51 antiferromagnets, and gave moments to all 6 that have no magnetic order."}, "notes": ["The moments are spins alone, and a site's is that within a sphere whose radius is about 0.4 of its atom's shortest bond.", "The values with spin–orbit coupling rest on a further run, with no atom moved and the spins started along c. All the others leave it out.", "Nearly all the compounds of Fr from which the hull is built are copies of like elements' compounds, so a missing competing phase is likelier than usual.", "r²SCAN can make the volume of a compound of divalent Eu 5% too small."], "caution": "Some of these results are doubtful; see the notes after them.", "values": {"magnetic_order": "antiferromagnetic", "kind_of_order_is_decided_in_this_method": true, "net_moment_μB_per_formula_unit": 0.0, "site_moments_μB": {"Eu": [6.75, -6.75]}, "with_spin_orbit": {"sizes_of_spin_moments_μB": {"Eu": 6.7}}, "without_it_on_the_same_k_points": {"sizes_of_spin_moments_μB": {"Eu": 6.74}}, "list_of_orders": [{"order": "the ground state's order (spins opposed in half of the Eu–Eu pairs at 8.78 Å)", "energy_meV_per_magnetic_atom": -18.1}, {"order": "spins opposed in 2/3 of the Eu–Eu pairs at 8.78 Å", "energy_meV_per_magnetic_atom": -15.1}, {"order": "parallel spins", "energy_meV_per_magnetic_atom": 0}]}, "structure": {"cell": {"a": 12.421}, "sites": [["Fr", "8c", 0.25, 0.25, 0.25], ["Eu", "4a", 0, 0, 0], ["In", "4b", 0.5, 0.5, 0.5], ["I", "24e", 0.2513, 0, 0]], "relaxed_in": "r²SCAN+rVV10", "starting_structure": "a guess, made by putting other elements into another crystal's structure, with its cell estimated from like compounds, by learned potentials and a fit to DFT's volumes"}, "ground_state": {"method": "r²SCAN+rVV10", "program": "dft", "energy_above_hull_meV_per_atom": 57}, "notes_on_the_results": {"notes": ["By their coarse meshes of k-points, the list's energies can be several meV off.", "Spins are opposed in half of the Eu–Eu pairs at 8.78 Å and in all at 12.42 Å. The spins form alternating (111) layers, 7.2 Å apart. With its spins parallel, the net moment is 6.68 μB per formula unit, which counts the spin outside the spheres too.", "This is the lowest state found from seven collinear starts. The list's distances and energies, per Eu, are from rougher runs with fewer k-points, on the structure relaxed from parallel spins. With the full k-points, and relaxed only where that promised a gain, this state lies 11.6 meV per Eu below parallel spins. Relaxing this order promised next to no gain, so its structure is the one to which the parallel start relaxed.", "r²SCAN puts europium's filled 4f states too high, which often closes a gap. In that functional the crystal's electrons nearly fill whole bands, so the real one may well be a semiconductor.", "r²SCAN+rVV10 can choose the wrong magnetic order in a metal."]}}